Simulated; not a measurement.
{"series": "Wet etching by H₃O⁺ (hydrolysis), with 3 further water molecules: Ga(OH)₂(H₂O) bound to an element of group V", "what_changes": "the group that leaves", "about": "These values are gathered from the members' own records, and the series may have further members that aren't given here. A pair of members is compared in the methods that have both. The methods disagree on it if two put it in opposite orders, each by more than any stated margin, and it's otherwise too close to tell if one is within that margin. Signs are counted likewise. A percentage is null where the mean size is within the margin. Agreement between methods doesn't show that they're right.", "quantities": [{"quantity": "the free-energy barrier at 25 °C, in kJ/mol, as the largest rise from the separate reactants, their complex or an intermediate", "methods_and_checks": ["Each cluster is a free molecule, whose name gives the bond that breaks after a dash, or as atoms 1 and 2 of its SMILES, and one step's rate isn't a film's etch rate. The functionals' values are def2-TZVPD single points by PySCF 2.15.1, in SMD water unless another continuum is named, on B3LYP-D4's structures, which a learned potential proposed, and with B3LYP-D4's vibrations. Any CCSD(T) is Psi4 1.11's DLPNO, with MP2's correction to the basis limit and ωB97M-V's solvation. The separate reactants are the cluster alone, and the etchant with its waters, each at 1 mol/L but for water, which is pure. Every method's barrier is along the path whose top is the lowest found by ωB97M-V, though it may start from a minimum beside that path, and every method's highest free energy is on that same path, which needn't be the lowest by the other methods. These calculations missed their check against measurements. ωB97M-V's barriers are 13 kJ/mol (17%) off on average for molecules in water, and order 49 of 53 clearly different pairs rightly, but its differences are about as far off as the measured ones are large. Against films' etch rates it's 27 kJ/mol (30%) off for Si, Ge and their compounds, and 44 (54%) too low for metals' oxides. It orders only 24 of 35 clear pairs of films rightly, and wrongly makes nitride faster than silica in dilute HF, and Ge slower than Si in H₂O₂.", "A metal starts with at most four neighbours here, fewer than it has in many solids, and so may react far more easily than its film. Its levels include its uptake of water, which is taken to be fast, so they aren't like for like with a nonmetal's. It can take up only the case's own few waters, which it shares with any second metal, so it may still have too few.", "Water's own path also runs in such a bath, so a barrier above water's doesn't mean that this etchant slows the step."], "members": [{"member": "Ga(OH)₂(H₂O)–NH₂", "note": "Hydrolysis. The cluster's form has NH₃(Ga) and OH(Ga) in place of the named form's NH₂(Ga) and OH₂(Ga), since none was found that is clearly lower by ωB97M-V.", "ωB97M-V": 50.2, "PBE0-D3(BJ)": 56.4, "r²SCAN-D4": 50.2, "LC-ωPBE-D3(BJ)": 57.3, "ωB97M-V in C-PCM": 49.3}, {"member": "Ga(OH)₂(H₂O)–PH₂", "note": "Hydrolysis.", "ωB97M-V": 67.5, "PBE0-D3(BJ)": 54.7, "r²SCAN-D4": 51.8, "LC-ωPBE-D3(BJ)": 51.1, "CCSD(T)": 67.1, "ωB97M-V in C-PCM": 66.0}, {"member": "Ga(OH)₂(H₂O)–AsH₂", "note": "Hydrolysis.", "ωB97M-V": 73.2, "PBE0-D3(BJ)": 62.4, "r²SCAN-D4": 60.8, "LC-ωPBE-D3(BJ)": 55.6, "CCSD(T)": 78.7, "ωB97M-V in C-PCM": 84.2}, {"member": "Ga(OH)₂(H₂O)–SbH₂", "note": "Hydrolysis.", "ωB97M-V": 97.4, "PBE0-D3(BJ)": 88.0, "r²SCAN-D4": 88.1, "LC-ωPBE-D3(BJ)": 77.5, "ωB97M-V in C-PCM": 115.7}], "agreement": {"margin": 4.0, "all methods": {"on_each_member's_sign": {"agree": 4, "disagree": 0}, "on_each_pair's_order": {"agree": 4, "disagree": 1, "too_close_to_tell": 1}}, "PBE0-D3(BJ) against ωB97M-V": {"on_each_member's_sign": {"agree": 4, "disagree": 0}, "on_each_pair's_order": {"agree": 5, "disagree": 0, "too_close_to_tell": 1}, "mean_difference": -6.7, "mean_absolute_difference_as_percent_of_the_mean_size": 13.6, "mean_absolute_difference_in_changes_between_members_as_percent_of_their_mean_size": 39.6}, "r²SCAN-D4 against ωB97M-V": {"on_each_member's_sign": {"agree": 4, "disagree": 0}, "on_each_pair's_order": {"agree": 5, "disagree": 0, "too_close_to_tell": 1}, "mean_difference": -9.35, "mean_absolute_difference_as_percent_of_the_mean_size": 13.0, "mean_absolute_difference_in_changes_between_members_as_percent_of_their_mean_size": 34.1}, "LC-ωPBE-D3(BJ) against ωB97M-V": {"on_each_member's_sign": {"agree": 4, "disagree": 0}, "on_each_pair's_order": {"agree": 4, "disagree": 1, "too_close_to_tell": 1}, "mean_difference": -11.7, "mean_absolute_difference_as_percent_of_the_mean_size": 21.2, "mean_absolute_difference_in_changes_between_members_as_percent_of_their_mean_size": 55.8}, "ωB97M-V in C-PCM against ωB97M-V": {"on_each_member's_sign": {"agree": 4, "disagree": 0}, "on_each_pair's_order": {"agree": 6, "disagree": 0}, "mean_difference": 6.72, "mean_absolute_difference_as_percent_of_the_mean_size": 11.0, "mean_absolute_difference_in_changes_between_members_as_percent_of_their_mean_size": 48.4}, "CCSD(T) against ωB97M-V": {"on_each_member's_sign": {"agree": 2, "disagree": 0}, "on_each_pair's_order": {"agree": 1, "disagree": 0}, "mean_difference": 2.55, "mean_absolute_difference_as_percent_of_the_mean_size": 4.2, "mean_absolute_difference_in_changes_between_members_as_percent_of_their_mean_size": 103.5}}}, {"quantity": "the path's highest free energy above the separate reactants at 25 °C, in kJ/mol", "methods_and_checks": ["Each cluster is a free molecule, whose name gives the bond that breaks after a dash, or as atoms 1 and 2 of its SMILES, and one step's rate isn't a film's etch rate. The functionals' values are def2-TZVPD single points by PySCF 2.15.1, in SMD water unless another continuum is named, on B3LYP-D4's structures, which a learned potential proposed, and with B3LYP-D4's vibrations. Any CCSD(T) is Psi4 1.11's DLPNO, with MP2's correction to the basis limit and ωB97M-V's solvation. The separate reactants are the cluster alone, and the etchant with its waters, each at 1 mol/L but for water, which is pure. Every method's barrier is along the path whose top is the lowest found by ωB97M-V, though it may start from a minimum beside that path, and every method's highest free energy is on that same path, which needn't be the lowest by the other methods. These calculations missed their check against measurements. ωB97M-V's barriers are 13 kJ/mol (17%) off on average for molecules in water, and order 49 of 53 clearly different pairs rightly, but its differences are about as far off as the measured ones are large. Against films' etch rates it's 27 kJ/mol (30%) off for Si, Ge and their compounds, and 44 (54%) too low for metals' oxides. It orders only 24 of 35 clear pairs of films rightly, and wrongly makes nitride faster than silica in dilute HF, and Ge slower than Si in H₂O₂.", "A metal starts with at most four neighbours here, fewer than it has in many solids, and so may react far more easily than its film. Its levels include its uptake of water, which is taken to be fast, so they aren't like for like with a nonmetal's. It can take up only the case's own few waters, which it shares with any second metal, so it may still have too few.", "Water's own path also runs in such a bath, so a barrier above water's doesn't mean that this etchant slows the step."], "members": [{"member": "Ga(OH)₂(H₂O)–NH₂", "ωB97M-V": 40.4, "PBE0-D3(BJ)": 38.5, "r²SCAN-D4": 34.4, "LC-ωPBE-D3(BJ)": 48.1, "ωB97M-V in C-PCM": 30.1}, {"member": "Ga(OH)₂(H₂O)–PH₂", "ωB97M-V": 53.6, "PBE0-D3(BJ)": 34.6, "r²SCAN-D4": 31.9, "LC-ωPBE-D3(BJ)": 41.1, "CCSD(T)": 57.5, "ωB97M-V in C-PCM": 44.6}, {"member": "Ga(OH)₂(H₂O)–AsH₂", "ωB97M-V": 62.3, "PBE0-D3(BJ)": 45.4, "r²SCAN-D4": 44.0, "LC-ωPBE-D3(BJ)": 48.9, "CCSD(T)": 71.8, "ωB97M-V in C-PCM": 67.0}, {"member": "Ga(OH)₂(H₂O)–SbH₂", "ωB97M-V": 83.5, "PBE0-D3(BJ)": 68.4, "r²SCAN-D4": 68.6, "LC-ωPBE-D3(BJ)": 68.1, "ωB97M-V in C-PCM": 94.3}], "agreement": {"margin": 4.0, "all methods": {"on_each_member's_sign": {"agree": 4, "disagree": 0}, "on_each_pair's_order": {"agree": 4, "disagree": 1, "too_close_to_tell": 1}}, "PBE0-D3(BJ) against ωB97M-V": {"on_each_member's_sign": {"agree": 4, "disagree": 0}, "on_each_pair's_order": {"agree": 5, "disagree": 0, "too_close_to_tell": 1}, "mean_difference": -13.2, "mean_absolute_difference_as_percent_of_the_mean_size": 22.1, "mean_absolute_difference_in_changes_between_members_as_percent_of_their_mean_size": 38.5}, "r²SCAN-D4 against ωB97M-V": {"on_each_member's_sign": {"agree": 4, "disagree": 0}, "on_each_pair's_order": {"agree": 5, "disagree": 0, "too_close_to_tell": 1}, "mean_difference": -15.2, "mean_absolute_difference_as_percent_of_the_mean_size": 25.4, "mean_absolute_difference_in_changes_between_members_as_percent_of_their_mean_size": 36.6}, "LC-ωPBE-D3(BJ) against ωB97M-V": {"on_each_member's_sign": {"agree": 4, "disagree": 0}, "on_each_pair's_order": {"agree": 4, "disagree": 1, "too_close_to_tell": 1}, "mean_difference": -8.4, "mean_absolute_difference_as_percent_of_the_mean_size": 20.4, "mean_absolute_difference_in_changes_between_members_as_percent_of_their_mean_size": 50.9}, "ωB97M-V in C-PCM against ωB97M-V": {"on_each_member's_sign": {"agree": 4, "disagree": 0}, "on_each_pair's_order": {"agree": 6, "disagree": 0}, "mean_difference": -0.95, "mean_absolute_difference_as_percent_of_the_mean_size": 14.5, "mean_absolute_difference_in_changes_between_members_as_percent_of_their_mean_size": 55.8}, "CCSD(T) against ωB97M-V": {"on_each_member's_sign": {"agree": 2, "disagree": 0}, "on_each_pair's_order": {"agree": 1, "disagree": 0}, "mean_difference": 6.7, "mean_absolute_difference_as_percent_of_the_mean_size": 11.6, "mean_absolute_difference_in_changes_between_members_as_percent_of_their_mean_size": 64.4}}}]}